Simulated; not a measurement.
{"formula": "FrGaS2", "space_group": "C2/c", "property": "effective masses", "method": {"name": "r²SCAN+rVV10 without spin–orbit coupling or phonons, as the bare bands' conductivity masses, averaged over each edge's carriers at 300 K", "program": "The DFT code and BoltzTraP2 26.3.1"}, "notes": ["A carrier's mass is the harmonic mean over directions.", "The distance to the next band is the least at one k-point, among the states within 0.1 eV of the edge.", "Coordinates of k are in the reciprocal axes of the conventional cell.", "The remaining notes are on the crystal's structure and ground state.", "Nearly all the compounds of Fr from which the hull is built are copies of like elements' compounds, so a missing competing phase is likelier than usual.", "The gap in r²SCAN+rVV10 is typically 20 to 30% too narrow, by our tests."], "caution": "Some of these results are doubtful; see the notes after them.", "structure": {"cell": {"a": 7.41, "b": 12.411, "c": 5.924, "beta": 113.16}, "sites": [["Fr", "4e", 0, 0.1454, 0.25], ["Ga", "4e", 0, 0.5026, 0.25], ["S", "8f", 0.1798, 0.4003, 0.0926]], "relaxed_in": "r²SCAN+rVV10", "starting_structure": "a guess, made by putting other elements into another crystal's structure, with its cell estimated from like compounds, by learned potentials and a fit to DFT's volumes"}, "values": {"electron_mass_mₑ": 0.31, "electron_masses_by_direction_mₑ": {"at 3° from the normal to the ab plane": 0.26, "at 3° from a": 0.32, "along b": 0.38}, "electron_density_of_states_mass_mₑ": 0.31, "effective_density_of_conduction_states_at_300_K_per_cm3": 4.4e+18, "conduction_bottom_at": "Γ", "distance_to_the_next_conduction_band_eV": 0.41, "hole_mass_mₑ": 3.0, "hole_masses_by_direction_mₑ": {"at 3° from c": 1.8, "at 3° from the normal to the bc plane": 2.6, "along b": 27}, "hole_density_of_states_mass_mₑ": 5.2, "effective_density_of_valence_states_at_300_K_per_cm3": 2.9e+20, "valence_top_at": "near k = (0, 0.53, 0)", "distance_to_the_next_valence_band_eV": 0.07}, "ground_state": {"method": "r²SCAN+rVV10", "program": "dft", "energy_above_hull_meV_per_atom": 0, "magnetic_order": "none"}, "notes_on_the_results": {"on_the_method": {"known_error": "We have no test on bands as narrow as its holes', whose masses depend strongly on the functional, and whose real carriers often hop as small polarons, while in our tests the electrons' masses of 12 semiconductors were 8% off HSE06's."}}, "run_times": {"this_property": ["r²SCAN+rVV10 single point with band energies, 5 runs (8 atoms, 36 k-points): from 11 s (bands at 298 k-points) to 35 s (bands at 320 k-points) on 16 vCPUs, summing to 1.7 min.", "r²SCAN+rVV10 single point with band energies, 2 runs (8 atoms, 36 k-points): 29 s (bands at 1 k-point) and 35 s (bands at 18 k-points) on 4 vCPUs (Intel Xeon).", "BoltzTraP2, band interpolation and Boltzmann transport (8 atoms, 6 bands, 614 irreducible k-points): 26 s on 4 vCPUs (AMD EPYC).", "Together these used 33 vCPU-minutes."]}}